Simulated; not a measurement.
{"reaction": "IrCp(CO) + H2 → IrH2Cp(CO)", "what": "Oxidative addition in the gas: the metal inserts into the H–H bond of H2.", "abbreviations": {"Cp": "cyclopentadienyl, C5H5"}, "about": "One reaction of two uncharged molecules in the gas. The first is a precursor for atomic layer or chemical vapour deposition, a fragment of one or the product of its earlier exchanges, and the other a co-reactant, etchant, by-product or radical that it may meet. Such reactions run where doses overlap, and are only analogues of those on a surface. The reaction was listed by rule, so the same pair may react faster in another way, and its molecules may never have been made. Each is taken as a monomer, though some, such as BH3 and many of Al's, dimerise. Formulas show which atoms are joined, and no multiple bonds.", "method": {"program": "PySCF 2.15.1, in Gaussian basis sets with density fitting. Elements beyond Kr have scalar-relativistic core potentials, and lighter ones no relativity.", "search": "The learned potential OrbMol-v2 searched each molecule's shapes, conformers and spins. It sought the path from random guesses with the bonds half made, and by drawing the free molecules together, and followed each saddle down on both sides. Isomers of one complex are taken to interconvert freely.", "structures": "The lowest few forms of each molecule and the lowest path's saddles were relaxed in ωB97X-D3(BJ), in def2-TZVP with def2-SVP on C and H. So were that path's intermediates, and the reactants' complex and the deepest one where the potential binds them by over 34 kJ/mol, in one whole spin. That functional also gave the harmonic vibrations (by finite differences), the dipoles, the Mayer bond orders and the Hirshfeld charges, whose free atoms are spherical, spin-restricted Hartree–Fock ones.", "energies": "Single points on those structures in def2-TZVPD, with no counterpoise correction. ωB97M-V is the main method, and each molecule has the spin that is lowest in it. Open shells are unrestricted, and so is a singlet saddle, pair's complex or molecule with a partly filled d shell, where ωB97X-D3(BJ) finds that lower. Those states were tested for stability only in that functional, from which the others start. The d⁰ molecules of Cr, Ru and Os were tested too, unless a doubt says otherwise, but are taken as open shells only where all four functionals prefer that by 8 kJ/mol or more, since exact exchange favours it. Other singlet molecules are restricted and untested. r²SCAN has no exact exchange, and usually puts barriers too low. Spin–orbit coupling is left out, but for the levels of free O, OH and halogen atoms, which are from separate first-order PBE0 runs in our DFT code.", "CCSD(T)": "On restricted Hartree–Fock orbitals with a frozen core, in def2-TZVPP, plus MP2's change on going to def2-QZVPP. It isn't extrapolated to a complete basis. Transition metals' outer s and p shells, and the d shells of Ga to Br and In to I, are correlated in these valence bases with no counterpoise correction, which overbinds their saddles and complexes (by up to 26 kJ/mol, or 39%, in a few tests in MP2).", "thermal_terms": "Ideal gases at 1 bar, of rigid rotors with unscaled harmonic vibrations, each in one conformer. The entropy of modes under about 100 cm⁻¹ is damped by Grimme's formula. All the methods share these terms.", "rates": "Transition-state theory from the free reactants over each saddle, with Eckart's tunnelling. That is in series with their meeting, as hard spheres 5 Å across, and with the products' parting, by detailed balance with such a meeting (or for a single product, with its falling apart at kT/h). They're forward rates, in the limit of high pressure, with any complex in a steady state. An error of 10 kJ/mol changes one eightfold at 300 °C. The shared entropies' error can be tenfold too, and isn't in the spread."}, "known_errors": ["Against measurements on small molecules, ωB97M-V missed three of our five marks. Its reaction enthalpies are off by 7 kJ/mol on average (8%) in 27 cases with no transition metal, which passed, and by 20 (24%) in 14 with one, which missed. Its 16 rates of abstraction are off threefold on average, which passed. Its 12 other rates are off twentyfold, and their changes between like cases by 106%, which missed. The worst are its only two of transition metals: Ti(NMe2)4 with NH3 is ten million times too slow, for no known reason, and Fe(CO)4 with H2, which changes spin, 20,000 times too fast. Its 20 activation energies are off by 7 kJ/mol (42%), which missed. In that order CCSD(T), which lacks that Ti case, is off by 6%, 16%, elevenfold, eightfold and 21%. Four more cases have no calculated rate. Nearly all the rates are of silanes and germanes, and none is of Mo, W, Ru, Rh or Ir, nor of an exchange between centres, a silylation, an addition to an oxo or a transfer of O.", "In 47 random cases with a rate, most of them small, a separate search from other random starts gave one over ten times higher in 1 (2%), by 300,000 times, and over ten times lower in 2.", "DFT refines only the potential's lowest saddle for a stage, unless that fails. "], "molecules": {"IrCp(CO)": {"spin": "triplet", "other_spins_over_it_kJ_mol": {"singlet, as one determinant that mixes spins (⟨S²⟩ is 0.56 in ωB97M-V), so the pure spin's gap can be twice this": {"ωB97M-V": 9.7, "PW6B95-D3(BJ)": 6.1, "PBE0-D3(BJ)": 8.6, "r²SCAN-D4": 11.7}}, "charges_e": ["Ir +0.03"], "dipole_D": 2.92, "symmetry_number": 1}, "H2": {"spin": "singlet", "reacting_bonds": ["H–H 0.76 Å, order 1.00"], "dipole_D": 0.0, "symmetry_number": 2}, "IrH2Cp(CO)": {"spin": "singlet", "reacting_bonds": ["Ir–H 1.58 Å, order 0.88"], "charges_e": ["Ir +0.06"], "dipole_D": 3.24, "symmetry_number": 1}}, "the_parted_bond_in_the_product": "H–H 1.97 Å, order 0.03", "reaction_enthalpy_at_298_K_kJ_mol": {"ωB97M-V": -249.2, "PW6B95-D3(BJ)": -237.2, "PBE0-D3(BJ)": -247.8, "r²SCAN-D4": -240.6, "CCSD(T)": -260.9, "range": "23.7 kJ/mol, 10% of their mean size", "signs": "agree"}, "of_which_zero_point_kJ_mol": 21.3, "reaction_entropy_at_298_K_J_mol_K": -138.4, "ωB97M-V_reaction_free_energy_at_1_bar_kJ_mol": {"100 °C": -197.5, "200 °C": -183.2, "300 °C": -168.7, "400 °C": -154.2}, "paths": [{"whole_spin": "singlet", "tries": 72, "path": "The lowest found. A lower one may exist.", "stages": [{"no_barrier": "On the potential the free reactants can fall together into the product with no barrier. ωB97X-D3(BJ) single points at 26 places on that approach, from +12 to -273 kJ/mol over those molecules in their lowest spins, show none over 4 kJ/mol, though one between two of them wouldn't show, and that functional and basis tend to bind more than ωB97M-V does."}]}, {"whole_spin": "triplet", "tries": 192, "path": "The lowest found. A lower one may exist.", "stages": [{"imaginary_mode_cm-1": "563i", "enthalpy_over_the_free_reactants_at_298_K_kJ_mol": {"ωB97M-V": 46.8, "PW6B95-D3(BJ)": 52.5, "PBE0-D3(BJ)": 39.9, "r²SCAN-D4": 38.3, "CCSD(T)": 49.8, "range": "14.2 kJ/mol, 31% of their mean size", "signs": "agree"}, "of_which_zero_point_kJ_mol": 2.1, "entropy_at_298_K_J_mol_K": -100.0, "parting": ["H–H 1.05 Å, order 0.42"], "forming": ["Ir–H 1.70 Å, order 0.53", "Ir–H 1.65 Å, order 0.56"], "charge_on_the_first_reactants_atoms_e": -0.02, "spin_on_them": 1.88, "structure_Å": "Ir 0.00 0.00 0.00; C 2.18 0.20 -0.70; H 2.92 0.46 0.06; C 1.41 1.12 -1.47; H 1.48 2.20 -1.43; C 0.63 0.35 -2.40; H -0.06 0.77 -3.14; C 0.92 -1.01 -2.22; H 0.44 -1.85 -2.73; C 1.79 -1.12 -1.08; H 2.21 -2.05 -0.69; C -1.60 -1.05 0.00; O -2.57 -1.63 0.18; H 0.55 0.73 1.43; H 0.18 -0.23 1.62"}]}], "rates": {"whole_spin": "singlet", "no_saddle": "The methods enter only by the reaction's free energy, so their agreement says nothing of the rate's error.", "°C": [100, 200, 300, 400], "log10_rate_constant_cm3_per_molecule_and_s": {"hard spheres": [-8.8, -8.8, -8.7, -8.7]}, "ωB97M-V_log10_chance_per_collision": [0.0, 0.0, 0.0, 0.0], "ωB97M-V_limited_at_300_°C_by": "the reactants' meeting, so this is only a ceiling, and the need to line up can make the real rate far lower"}, "doubts": ["A single product has to lose its energy in collisions, so at a reactor's low pressure the rate can be far lower, or the product may fall apart in another way.", "An open 5d shell has strong spin–orbit coupling, which is left out, and can move these energies by tens of kJ/mol.", "Some of these results are doubtful; see the notes after them."], "notes_on_the_results": {"doubts": ["The rate is the singlet path's, which the reactants in their lowest spins can reach only by a change of spin. That crossing wasn't calculated, and can make it far slower.", "The triplet path, which the reactants enter with no crossing, gives a log10 rate constant of -15.6 at 300 °C in ωB97M-V, which is what would remain if they never crossed on the way in."]}, "run_times": ["search over shapes, conformers and spins, with the learned potential OrbMol-v2, 3 runs (2 to 15 atoms): 12 to 67 s each on 4 vCPUs (Intel Xeon).", "ωB97X-D3(BJ) relaxations and vibrations, and single points in four functionals, in PySCF, 2 runs (13 to 15 atoms): 814 to 1,896 s each on 8 vCPUs (AMD EPYC).", "ωB97X-D3(BJ) relaxations and vibrations, and single points in four functionals, in PySCF (2 atoms): 8 s on 4 vCPUs (AMD EPYC).", "search for a reaction's path, with the learned potential OrbMol-v2, 3 runs (15 atoms): 415 to 559 s each on 16 vCPUs (AMD EPYC).", "ωB97X-D3(BJ) single points along a path, in PySCF (15 atoms): 524 s on 8 vCPUs (AMD EPYC).", "ωB97X-D3(BJ) saddle search and vibrations, and single points in four functionals, in PySCF (15 atoms): 1,481 s on 8 vCPUs (AMD EPYC).", "CCSD(T) in a triple-zeta basis, and MP2 in that and a quadruple-zeta one, in PySCF, 3 runs (13 to 15 atoms): 3,015 to 10,813 s each on 32 vCPUs (AMD EPYC).", "CCSD(T) in a triple-zeta basis, and MP2 in that and a quadruple-zeta one, in PySCF (2 atoms): 4 s on 4 vCPUs (AMD EPYC)."]}